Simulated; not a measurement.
{"material": "Fm-3m Ag(111) on F-43m AlSb(110)", "family": "metals on semiconductors and insulators", "design": {"substrate": "AlSb", "film": "Ag", "fit": 1}, "method": "One abrupt interface between two stoichiometric slabs in vacuum, at 0 K, with the film strained to the substrate. Indices are on the axes of each space group's standard setting. Each crystal was relaxed beforehand in r²SCAN+rVV10 in VASP. The learned potential PET-MAD ranked its faces and endings, and with D3 chose the arrangement, and but for magnetic metals and some other magnets set the film's thinning and inner displacements and each slab's far face, which DFT holds as they are. r²SCAN+rVV10 in our DFT code (PAW, 480 eV, dipole correction) relaxed up to 6 Å on each side of the interface, and the same atoms of each slab alone, for up to three pairs of endings. The values are those of the pair with the highest work of separation less the cost of its two cuts, which is the potential's less what the bare slabs gain in DFT. Band edges are those of the unstrained bulk crystals in HSE06, plus any spin–orbit shift from r²SCAN in VASP, lined up by the atoms' potentials in each slab's middle, and followed to the interface along any field there.", "check_against_measurements": {"summary": "The barriers were compared with published measurements on 249 pairs, whatever face was measured and with a pair's two barriers related by its measured gap, and were 0.45 eV off for electrons and 0.53 for holes (root mean square), with the largest misses on wide gaps. Their differences between two substrates under one metal beat predicting none, though for electrons only narrowly without the gaps of over 5 eV, but those between two metals on one substrate didn't: they were 0.44 eV off against 0.38, though 70% of those measured at 0.2 eV or more had the right sign. The works were compared with those of 62 pairs, mostly from liquid drops on ceramics or glass and then raised by 28% (the median by which the solid metals' calculated surface energies exceed their liquids' measured surface tensions), and were 0.76 J/m² too high on average, most of all on nitrides, SiC and diamond, and their differences were worse than predicting none (1.04 against 0.54 J/m²). The dipole is unchecked. Where two metals' barriers were calculated to differ by 0.65 eV or more, the measured difference was typically a third of that, so a ranking of metals is the calculation's, and may not hold in real contacts. The 25 electron barriers that were calculated at 0.6 eV or less, with 1.5 eV or more for holes, were 0.5 eV too low on average. About a fifth of the library was added after this comparison: most of its magnets, ordered alloys and semimetals, every crystal of over 24 atoms, and those with Pr, Nd or a noble gas. Eleven electron barriers with those metals, seven of them Cr's, were then 0.77 eV off, or 0.43 without Cr on BN, which was 2.2 eV too low. Three more were stopped unfinished.", "properties": {"electron barrier": {"bar": "missed, with an error in a change of substrate of 0.63 eV, against a bar of 0.40 and 1.31 for predicting no change", "least_change_taken_as_resolved": "0.65 eV"}, "hole barrier": {"bar": "missed, with an error in a change of substrate of 0.80 eV, against a bar of 0.40 and 1.71 for predicting no change", "least_change_taken_as_resolved": "0.8 eV"}}, "failed": {"a barrier's change between two metals on one substrate": "an error of 0.44 eV, against a bar of 0.40 and 0.38 for predicting no change", "work of separation": "an error in a change of 1.04 J/m², against a bar of 0.45 and 0.54 for predicting no change"}}, "warnings": ["Nothing tests how far the two crystals would react in time, or whether this interface could be grown. Other faces, endings or oxygen contents can give very different values."], "caution": "Some of these results are doubtful; see the notes after them.", "substrate": {"formula": "AlSb", "space_group": "F-43m", "lattice_lengths_A": [6.165, 6.165, 6.165], "face": "(110)", "cells_in_the_ending": 1, "outer_planes_before_relaxing": "AlSb, AlSb at 2.2 Å", "on_the_relaxed_bare_face": "each element's outermost atom lies at a depth of 0.0 Å for Sb and 0.8 Å for Al", "hse06_gap_eV": 1.55, "r2scan_rvv10_gap_without_spin_orbit_coupling_eV": 1.45, "spin_orbit_coupling_included": true, "bare_ionisation_energy_eV": 5.07, "bare_electron_affinity_eV": 3.52}, "film": {"formula": "Ag", "space_group": "Fm-3m", "lattice_lengths_A": [4.083, 4.083, 4.083], "face": "(111)", "cells_in_the_ending": 1, "outer_planes_before_relaxing": "Ag, Ag at 2.4 Å", "note": "The lattice lengths are the unstrained crystal's, and the bare levels the strained film's.", "bare_work_function_eV": 4.48}, "fit": "15 cells of Ag(111) on 4 of AlSb(110), with [10-1] along [1-10], in 107.5 Å² and 163 atoms; the film is strained by +0.7% and −1.4% in the plane and +0.4% along its normal", "values": {"electron_barrier_eV": 1.03, "hole_barrier_eV": 0.53, "work_of_separation_J_per_m2": 1.2, "shortest_distance_across_A": 2.54, "interface_dipole_eV": -0.07}, "standard_errors": {}, "definitions": {"electron_barrier_eV": "The substrate's conduction edge less the Fermi level.", "hole_barrier_eV": "The Fermi level less the substrate's valence edge.", "work_of_separation_J_per_m2": "The energy to part the interface into two relaxed slabs, with the film still strained.", "shortest_distance_across_A": "The shortest distance between an atom of the substrate and one of the film.", "interface_dipole_eV": "How far joining raises the film's levels against the substrate's, from where a common vacuum level puts them."}, "search": ["the learned potential PET-MAD, with D3's dispersion, relaxed 32 placings, and has a work of separation of 1.22 J/m² for this one", "AlSb ends, before relaxing and in one cell of its face, in AlSb, AlSb at 2.2 Å"], "other_endings": [], "bonding": "shortest distance across 2.54 Å (Ag–Al, the film's atom first); contacts within 1.17 times their covalent radii and 0.7 Å of both atoms' shortest: Ag–Al 10.2 per nm² at 2.54–3.11 Å, Ag–Sb 10.2 per nm² at 2.72–3.23 Å", "structure": {"cell_A": [[-8.719, 0.0, 0.0], [-4.359, -12.33, 0.0], [0.0, 0.0, 48.0]], "symbols": "Al Sb Al Sb Al Sb Al Sb Al Sb Al Sb Al Sb Al Sb Al Sb Al Sb Al Sb Al Sb Al Sb Al Sb Al Sb Al Sb Al Sb Al Sb Al Sb Al Sb Al Sb Al Sb Al Sb Al Sb Al Sb Al Sb Al Sb Al Sb Al Sb Al Sb Al Sb Al Sb Al Sb Al Sb Al Sb Al Sb Al Sb Al Sb Al Sb Al Sb Al Sb Al Sb Al Sb Al Sb Ag Ag Ag Ag Ag Ag Ag Ag Ag Ag Ag Ag Ag Ag Ag Ag Ag Ag Ag Ag Ag Ag Ag Ag Ag Ag Ag Ag Ag Ag Ag Ag Ag Ag Ag Ag Ag Ag Ag Ag Ag Ag Ag Ag Ag Ag Ag Ag Ag Ag Ag Ag Ag Ag Ag Ag Ag Ag Ag Ag Ag Ag Ag Ag Ag Ag Ag Ag Ag Ag Ag Ag Ag Ag Ag", "substrate_atoms": 88, "positions_from_the_learned_potential_A": [[-8.73, -5.68, 7.93], [-6.54, -4.43, 7.12], [-6.54, -3.11, 9.44], [-8.72, -1.56, 9.58], [-8.72, -6.14, 11.74], [-6.54, -4.59, 11.7], [-6.54, -3.08, 13.9], [-8.72, -1.54, 13.9], [-8.72, -6.17, 16.08], [-6.54, -4.62, 16.08], [-6.54, -3.08, 18.26], [-8.72, -1.54, 18.26], [-8.72, -6.17, 20.44], [-6.54, -4.62, 20.44], [-6.54, -3.08, 22.62], [-8.72, -1.54, 22.62], [-8.72, -6.14, 24.78], [-6.53, -4.61, 24.79], [-6.52, -2.99, 26.89], [-8.76, -1.59, 27.0], [-8.63, -6.36, 29.19], [-6.61, -4.54, 29.03], [-4.37, -5.68, 7.93], [-2.18, -4.43, 7.12], [-2.18, -3.11, 9.44], [-4.36, -1.56, 9.58], [-4.36, -6.14, 11.74], [-2.18, -4.59, 11.7], [-2.18, -3.08, 13.9], [-4.36, -1.54, 13.9], [-4.36, -6.17, 16.08], [-2.18, -4.62, 16.08], [-2.18, -3.08, 18.26], [-4.36, -1.54, 18.26], [-4.36, -6.17, 20.44], [-2.18, -4.62, 20.44], [-2.18, -3.08, 22.62], [-4.36, -1.54, 22.62], [-4.34, -6.11, 24.75], [-2.17, -4.59, 24.82], [-2.21, -3.14, 27.07], [-4.32, -1.51, 27.11], [-4.63, -6.38, 29.12], [-2.27, -4.94, 29.1], [-8.73, -11.84, 7.93], [-6.54, -10.6, 7.12], [-6.54, -9.27, 9.44], [-8.72, -7.72, 9.58], [-8.72, -12.31, 11.74], [-6.54, -10.76, 11.7], [-6.54, -9.25, 13.9], [-8.72, -7.71, 13.9], [-8.72, -12.33, 16.08], [-6.54, -10.79, 16.08], [-6.54, -9.25, 18.26], [-8.72, -7.71, 18.26], [-4.36, 0.0, 20.44], [-6.54, -10.79, 20.44], [-6.54, -9.25, 22.62], [-8.72, -7.71, 22.62], [-4.37, -0.06, 24.84], [-6.56, -10.87, 24.72], [-6.54, -9.22, 26.75], [-8.71, -7.73, 26.93], [-8.61, -12.18, 29.25], [-6.39, -10.63, 28.96], [-4.37, -11.84, 7.93], [-10.9, -10.6, 7.12], [-10.9, -9.27, 9.44], [-4.36, -7.72, 9.58], [-4.36, -12.31, 11.74], [-10.9, -10.76, 11.7], [-10.9, -9.25, 13.9], [-4.36, -7.71, 13.9], [-4.36, -12.33, 16.08], [-10.9, -10.79, 16.08], [-10.9, -9.25, 18.26], [-4.36, -7.71, 18.26], [-8.72, 0.0, 20.44], [-10.9, -10.79, 20.44], [-10.9, -9.25, 22.62], [-4.36, -7.71, 22.62], [-8.73, -0.03, 24.81], [-10.9, -10.83, 24.79], [-10.92, -9.2, 26.89], [-4.39, -7.72, 26.86], [-8.7, -0.08, 29.18], [-10.92, -10.69, 29.08], [-5.36, -10.4, 40.88], [-5.36, -8.76, 38.52], [-3.91, -9.57, 36.16], [-5.35, -10.34, 33.82], [-5.35, -8.64, 30.99], [-2.46, -0.54, 40.88], [-6.82, -11.22, 38.52], [-5.36, -12.04, 36.16], [-2.44, -0.52, 33.82], [-6.85, -11.12, 31.6], [-3.91, -3.01, 40.88], [-3.91, -1.36, 38.52], [-2.46, -2.17, 36.16], [-3.91, -2.97, 33.8], [-3.93, -1.28, 31.43], [-5.36, -5.47, 40.88], [-5.36, -3.83, 38.52], [-3.91, -4.64, 36.16], [-5.37, -5.43, 33.81], [-5.35, -3.72, 31.43], [-6.82, -7.94, 40.88], [-6.82, -6.29, 38.52], [-5.36, -7.1, 36.16], [-6.81, -7.92, 33.71], [-6.8, -6.26, 31.4], [-11.18, -10.4, 40.88], [-11.17, -8.76, 38.52], [-9.72, -9.57, 36.16], [-11.18, -10.35, 33.83], [-11.17, -8.71, 31.23], [-8.27, -0.54, 40.88], [-12.63, -11.22, 38.52], [-11.18, -12.04, 36.16], [-8.26, -0.5, 33.79], [-3.94, -11.11, 31.5], [-9.72, -3.01, 40.88], [-1.0, -1.36, 38.52], [-8.27, -2.17, 36.16], [-9.7, -2.96, 33.79], [-0.98, -1.26, 31.38], [-2.46, -5.47, 40.88], [-2.46, -3.83, 38.52], [-9.72, -4.64, 36.16], [-2.45, -5.44, 33.85], [-2.45, -3.68, 31.5], [-3.91, -7.94, 40.88], [-3.91, -6.29, 38.52], [-11.18, -7.1, 36.16], [-3.91, -7.94, 33.75], [-3.88, -6.26, 31.55], [-8.27, -10.4, 40.88], [-8.27, -8.76, 38.52], [-6.82, -9.57, 36.16], [-8.28, -10.34, 33.85], [-8.28, -8.63, 31.17], [-5.36, -0.54, 40.88], [-9.72, -11.22, 38.52], [-8.27, -12.04, 36.16], [-5.38, -0.51, 33.81], [-9.69, -11.14, 31.57], [-6.82, -3.01, 40.88], [-6.82, -1.36, 38.52], [-5.36, -2.17, 36.16], [-6.82, -2.95, 33.78], [-6.84, -1.26, 31.29], [-8.27, -5.47, 40.88], [-8.27, -3.83, 38.52], [-6.82, -4.64, 36.16], [-8.25, -5.42, 33.8], [-8.27, -3.72, 31.36], [-9.72, -7.94, 40.88], [-9.72, -6.29, 38.52], [-8.27, -7.1, 36.16], [-9.73, -7.92, 33.75], [-9.73, -6.24, 31.52]], "relaxed_positions_A": [[-8.73, -5.68, 7.93], [-6.54, -4.43, 7.12], [-6.54, -3.11, 9.44], [-8.72, -1.56, 9.58], [-8.72, -6.14, 11.74], [-6.54, -4.59, 11.7], [-6.54, -3.08, 13.9], [-8.72, -1.54, 13.9], [-8.72, -6.17, 16.08], [-6.54, -4.62, 16.08], [-6.54, -3.08, 18.26], [-8.72, -1.54, 18.26], [-8.72, -6.17, 20.44], [-6.54, -4.62, 20.44], [-6.54, -3.08, 22.62], [-8.72, -1.54, 22.62], [-8.72, -6.13, 24.79], [-6.53, -4.6, 24.79], [-6.52, -3.0, 26.91], [-8.75, -1.58, 27.01], [-8.64, -6.39, 29.21], [-6.62, -4.58, 29.04], [-4.37, -5.68, 7.93], [-2.18, -4.43, 7.12], [-2.18, -3.11, 9.44], [-4.36, -1.56, 9.58], [-4.36, -6.14, 11.74], [-2.18, -4.59, 11.7], [-2.18, -3.08, 13.9], [-4.36, -1.54, 13.9], [-4.36, -6.17, 16.08], [-2.18, -4.62, 16.08], [-2.18, -3.08, 18.26], [-4.36, -1.54, 18.26], [-4.36, -6.17, 20.44], [-2.18, -4.62, 20.44], [-2.18, -3.08, 22.62], [-4.36, -1.54, 22.62], [-4.34, -6.11, 24.75], [-2.18, -4.58, 24.81], [-2.2, -3.14, 27.08], [-4.32, -1.51, 27.12], [-4.62, -6.42, 29.15], [-2.27, -4.94, 29.1], [-8.73, -11.84, 7.93], [-6.54, -10.6, 7.12], [-6.54, -9.27, 9.44], [-8.72, -7.72, 9.58], [-8.72, -12.31, 11.74], [-6.54, -10.76, 11.7], [-6.54, -9.25, 13.9], [-8.72, -7.71, 13.9], [-8.72, -12.33, 16.08], [-6.54, -10.79, 16.08], [-6.54, -9.25, 18.26], [-8.72, -7.71, 18.26], [-4.36, 0.0, 20.44], [-6.54, -10.79, 20.44], [-6.54, -9.25, 22.62], [-8.72, -7.71, 22.62], [-4.37, -0.06, 24.84], [-6.56, -10.87, 24.71], [-6.55, -9.22, 26.76], [-8.71, -7.73, 26.92], [-8.6, -12.17, 29.27], [-6.36, -10.65, 28.96], [-4.37, -11.84, 7.93], [-10.9, -10.6, 7.12], [-10.9, -9.27, 9.44], [-4.36, -7.72, 9.58], [-4.36, -12.31, 11.74], [-10.9, -10.76, 11.7], [-10.9, -9.25, 13.9], [-4.36, -7.71, 13.9], [-4.36, -12.33, 16.08], [-10.9, -10.79, 16.08], [-10.9, -9.25, 18.26], [-4.36, -7.71, 18.26], [-8.72, 0.0, 20.44], [-10.9, -10.79, 20.44], [-10.9, -9.25, 22.62], [-4.36, -7.71, 22.62], [-8.73, -0.03, 24.82], [-10.9, -10.83, 24.78], [-10.92, -9.2, 26.88], [-4.39, -7.72, 26.86], [-8.67, -0.09, 29.21], [-10.92, -10.68, 29.08], [-5.37, -10.41, 40.9], [-5.37, -8.76, 38.53], [-3.91, -9.57, 36.17], [-5.36, -10.35, 33.84], [-5.36, -8.63, 31.01], [-2.46, -0.54, 40.9], [-6.82, -11.22, 38.53], [-5.37, -12.04, 36.17], [-2.44, -0.52, 33.83], [-6.84, -11.1, 31.6], [-3.91, -3.01, 40.9], [-3.91, -1.36, 38.53], [-2.46, -2.17, 36.17], [-3.92, -2.98, 33.81], [-3.93, -1.27, 31.45], [-5.37, -5.47, 40.9], [-5.37, -3.83, 38.53], [-3.91, -4.64, 36.17], [-5.37, -5.43, 33.83], [-5.34, -3.71, 31.44], [-6.82, -7.94, 40.9], [-6.82, -6.29, 38.53], [-5.37, -7.1, 36.17], [-6.8, -7.92, 33.74], [-6.8, -6.26, 31.43], [-11.18, -10.41, 40.9], [-11.18, -8.76, 38.53], [-9.73, -9.57, 36.17], [-11.18, -10.36, 33.83], [-11.16, -8.7, 31.26], [-8.27, -0.54, 40.9], [-12.63, -11.22, 38.53], [-11.18, -12.04, 36.17], [-8.26, -0.5, 33.8], [-3.94, -11.1, 31.53], [-9.73, -3.01, 40.9], [-1.01, -1.36, 38.53], [-8.27, -2.17, 36.17], [-9.7, -2.97, 33.8], [-0.98, -1.26, 31.4], [-2.46, -5.47, 40.9], [-2.46, -3.83, 38.53], [-9.73, -4.64, 36.17], [-2.46, -5.44, 33.86], [-2.44, -3.67, 31.5], [-3.91, -7.94, 40.9], [-3.91, -6.29, 38.53], [-11.18, -7.1, 36.17], [-3.91, -7.95, 33.76], [-3.88, -6.26, 31.57], [-8.27, -10.41, 40.9], [-8.27, -8.76, 38.53], [-6.82, -9.57, 36.17], [-8.27, -10.34, 33.86], [-8.28, -8.61, 31.22], [-5.37, -0.54, 40.9], [-9.73, -11.22, 38.53], [-8.27, -12.04, 36.17], [-5.39, -0.52, 33.82], [-9.68, -11.13, 31.58], [-6.82, -3.01, 40.9], [-6.82, -1.36, 38.53], [-5.37, -2.17, 36.17], [-6.82, -2.95, 33.79], [-6.84, -1.26, 31.33], [-8.27, -5.47, 40.9], [-8.27, -3.83, 38.53], [-6.82, -4.64, 36.17], [-8.25, -5.42, 33.82], [-8.27, -3.73, 31.38], [-9.73, -7.94, 40.9], [-9.73, -6.29, 38.53], [-8.27, -7.1, 36.17], [-9.74, -7.93, 33.76], [-9.74, -6.23, 31.55]], "largest_force_eV_per_A": 0.019}, "notes_on_the_results": {"known_limit": "Against measurements of liquid metals on crystals with a gap, this method's works of separation did worse than predicting no change. They are those of ideal, clean faces, and can be many times the measured ones, above all on diamond, SiC and nitrides. Our DFT code often warns that a k-mesh, which is shifted off Γ, lacks the crystal's symmetry. For 107 bulk crystals with that warning, the HSE06 gaps were within 0.1 eV of VASP's. Its effect on the slabs is untested. "}, "run_times": ["structure search with the learned potential PET-MAD and D3 (163 atoms): 251 s on 16 vCPUs (AMD EPYC).", "r²SCAN+rVV10 potentials and edges of a bulk crystal in our DFT code (2 atoms): 8 s on 16 vCPUs (AMD EPYC).", "HSE06 band edges of a bulk crystal in our DFT code (2 atoms): 15 s on 16 vCPUs (AMD EPYC).", "r²SCAN+rVV10 relaxation of a slab in our DFT code, 3 runs (75 to 163 atoms): 30 to 287 s each on 16 vCPUs (AMD EPYC).", "r²SCAN+rVV10 single point of a slab in our DFT code (163 atoms): 242 s on 60 vCPUs (AMD EPYC).", "r²SCAN+rVV10 single point of a slab in our DFT code, 2 runs (75 to 88 atoms): 86 to 135 s each on 16 vCPUs (AMD EPYC, Intel Xeon)."]}